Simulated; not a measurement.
{"series": "Local modes of B_C–O_i in 4H-SiC, by charge", "what_changes": "the charge", "about": "These values are gathered from the members' own records, and the series may have further members that aren't given here. A pair of members is compared in the methods that have both. The methods disagree on it if two put it in opposite orders, each by more than any stated margin, and it's otherwise too close to tell if one is within that margin. Signs are counted likewise. A percentage is null where the mean size is within the margin. Agreement between methods doesn't show that they're right.", "quantities": [{"quantity": "the harmonic wavenumber of the highest local vibrational mode of the defect's light atoms and their neighbours, in cm⁻¹", "methods_and_checks": ["Plane-wave PAW DFT in VASP, by finite displacements, in cells of 64 to 224 sites. Each method relaxes the defect itself, on one fixed lattice. A mode counts as local only outside the host's phonon bands, so a defect with none may still vibrate faster than one whose mode lies in a gap between them. Another method's value is for the mode that is highest in r²SCAN, though it may not be that method's own highest. It's r²SCAN's value times their ratio, which may be from a smaller cell or fewer k-points. A small v is a vacancy. For modes of heavier atoms, r²SCAN passed a check against 45 measured lines in semiconductors, with none in an oxide. It found no mode for one. Its harmonic values of the rest were 2.0% off on average and 9% at worst, and its changes between defects in one host were 8% off, with the right sign in 269 of the 270 that were over 3%. HSE06 was about 2% off, and PBEsol and RPBE 3 to 4% too low."], "members": [{"member": "-1", "note": "In r²SCAN it lies 33% above the host's phonon bands. The light atom with the largest share is O (62%), which is nearest to B at 1.43 Å and Si at 1.58 Å.", "r²SCAN": 1267.0, "HSE06": 1292.0, "PBEsol": 1248.0, "RPBE": 1242.0}, {"member": "+1", "note": "In r²SCAN it lies 28% above the host's phonon bands. The light atom with the largest share is B (61%), which is nearest to O at 1.38 Å and Si at 1.89 Å.", "r²SCAN": 1222.0, "HSE06": 1252.0, "PBEsol": 1206.0, "RPBE": 1200.0}], "agreement": {"margin": 10.0, "all methods": {"on_each_member's_sign": {"agree": 2, "disagree": 0}, "on_each_pair's_order": {"agree": 1, "disagree": 0}}, "HSE06 against r²SCAN": {"on_each_member's_sign": {"agree": 2, "disagree": 0}, "on_each_pair's_order": {"agree": 1, "disagree": 0}, "mean_difference": 27.5, "mean_absolute_difference_as_percent_of_the_mean_size": 2.2, "mean_absolute_difference_in_changes_between_members_as_percent_of_their_mean_size": 11.1}, "PBEsol against r²SCAN": {"on_each_member's_sign": {"agree": 2, "disagree": 0}, "on_each_pair's_order": {"agree": 1, "disagree": 0}, "mean_difference": -17.5, "mean_absolute_difference_as_percent_of_the_mean_size": 1.4, "mean_absolute_difference_in_changes_between_members_as_percent_of_their_mean_size": 6.7}, "RPBE against r²SCAN": {"on_each_member's_sign": {"agree": 2, "disagree": 0}, "on_each_pair's_order": {"agree": 1, "disagree": 0}, "mean_difference": -23.5, "mean_absolute_difference_as_percent_of_the_mean_size": 1.9, "mean_absolute_difference_in_changes_between_members_as_percent_of_their_mean_size": 6.7}}}]}